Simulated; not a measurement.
{"material": "I-42d CuBSe₂(101) on Pnma Ca₂GeO₄(010)", "family": "junctions of semiconductors and insulators", "design": {"substrate": "Ca2GeO4", "film": "CuBSe2", "fit": 1}, "method": "One abrupt interface between two stoichiometric slabs in vacuum, at 0 K, with the film strained to the substrate. Indices are on the axes of each space group's standard setting. Each crystal was relaxed beforehand in r²SCAN+rVV10 in VASP. The learned potential PET-MAD ranked its faces and endings, and with D3 chose the arrangement, and but for magnetic metals and some other magnets set the film's thinning and inner displacements and each slab's far face, which DFT holds as they are. r²SCAN+rVV10 in our DFT code (PAW, 480 eV, dipole correction) relaxed up to 6 Å on each side of the interface, and the same atoms of each slab alone, for up to three pairs of endings. The values are those of the pair with the highest work of separation less the cost of its two cuts, which is the potential's less what the bare slabs gain in DFT. Band edges are those of the unstrained bulk crystals in HSE06, plus any spin–orbit shift from r²SCAN in VASP, lined up by the atoms' potentials in each slab's middle, and followed to the interface along any field there.", "check_against_measurements": {"summary": "The valence offsets were compared with published measurements on 103 pairs, whatever face was measured, and the conduction offsets on 40, many of them derived from measured gaps. They were 0.91 and 0.93 eV off (root mean square). Half of the valence offsets were within 0.38 eV, but 19 missed by over 1 eV, and the worst by 3.9 eV. Sorted afterwards, those with a face that is said to be made neutral by a partly filled plane, or with a warning of a field, did no better than predicting no change, and those with a gap of over 6 eV were about 1.2 eV off. The work and the dipole are unchecked. About a fifth of the library was added after this comparison: most of its magnets, ordered alloys and semimetals, every crystal of over 24 atoms, and those with Pr, Nd or a noble gas.", "properties": {"valence offset": {"bar": "missed, with a mean error in a change of 0.92 eV, against a bar of 0.35 and 1.76 for predicting no change", "least_change_taken_as_resolved": "0.95 eV"}, "conduction offset": {"bar": "missed, with a mean error in a change of 0.70 eV, against a bar of 0.35 and 1.42 for predicting no change", "least_change_taken_as_resolved": "0.95 eV"}}}, "known_limit": "Our DFT code often warns that a k-mesh, which is shifted off Γ, lacks the crystal's symmetry. For 107 bulk crystals with that warning, the HSE06 gaps were within 0.1 eV of VASP's. Its effect on the slabs is untested.", "warnings": ["Only those faces of Ca₂GeO₄ that have small cells were tried, so it may have one of lower energy.", "Nothing tests how far the two crystals would react in time, or whether this interface could be grown. Other faces, endings or oxygen contents can give very different values."], "caution": "Some of these results are doubtful; see the notes after them.", "substrate": {"formula": "Ca2GeO4", "space_group": "Pnma", "lattice_lengths_A": [11.354, 6.769, 5.237], "face": "(010)", "cells_in_the_ending": 1, "outer_planes_before_relaxing": "CaO₂, Ca₂Ge₂O₄ at 1.7 Å (the cut goes through a plane of Ca₂O₄, and leaves it partly filled, with CaO₂)", "on_the_relaxed_bare_face": "each element's outermost atom lies at a depth of 0.0 Å for O, 0.0 Å for Ca and 1.4 Å for Ge", "hse06_gap_eV": 5.45, "r2scan_rvv10_gap_without_spin_orbit_coupling_eV": 4.23, "spin_orbit_coupling_included": true, "bare_ionisation_energy_eV": 6.72, "bare_electron_affinity_eV": 1.27}, "film": {"formula": "CuBSe2", "space_group": "I-42d", "lattice_lengths_A": [5.273, 5.273, 9.643], "face": "(101)", "cells_in_the_ending": 1, "outer_planes_before_relaxing": "Se, B at 0.4 Å, Se at 0.9 Å, B at 1.5 Å", "on_the_relaxed_bare_face": "each element's outermost atom lies at a depth of 0.0 Å for Se, 0.9 Å for B and 2.5 Å for Cu", "note": "The lattice lengths are the unstrained crystal's, and the bare levels the strained film's.", "hse06_gap_eV": 2.34, "r2scan_rvv10_gap_without_spin_orbit_coupling_eV": 1.66, "spin_orbit_coupling_included": true, "bare_ionisation_energy_eV": 5.79, "bare_electron_affinity_eV": 3.44}, "fit": "2 cells of CuBSe₂(101) on 1 of Ca₂GeO₄(010), with [010] along [001], in 59.5 Å² and 148 atoms; the film is strained by +3.3% and −0.7% in the plane and −0.6% along its normal", "values": {"valence_offset_eV": 2.6, "conduction_offset_eV": -0.51, "work_of_separation_J_per_m2": 1.08, "shortest_distance_across_A": 1.37, "interface_dipole_eV": 1.67, "alignment": "straddling (type I), with the lower conduction edge in CuBSe₂ and the higher valence edge in CuBSe₂"}, "standard_errors": {}, "definitions": {"valence_offset_eV": "The film's valence edge less the substrate's.", "conduction_offset_eV": "The film's conduction edge less the substrate's.", "work_of_separation_J_per_m2": "The energy to part the interface into two relaxed slabs, with the film still strained.", "shortest_distance_across_A": "The shortest distance between an atom of the substrate and one of the film.", "interface_dipole_eV": "How far joining raises the film's levels against the substrate's, from where a common vacuum level puts them."}, "search": ["the learned potential PET-MAD, with D3's dispersion, relaxed 64 placings of 2 pairs of endings, and has a work of separation of 1.12 J/m² for this one", "Ca₂GeO₄ ends, before relaxing and in one cell of its face, in CaO₂, Ca₂Ge₂O₄ at 1.7 Å (the cut goes through a plane of Ca₂O₄, and leaves it partly filled, with CaO₂)", "CuBSe₂ ends, before relaxing and in one cell of its face, in Se, B at 0.4 Å, Se at 0.9 Å, B at 1.5 Å"], "other_endings": ["in the same DFT with CuBSe₂ ending in Cu, Se at 0.6 Å, Cu at 1.2 Å, Se at 1.9 Å, which ranks 0.08 J/m² behind: valence offset +2.45 eV, conduction offset −0.66 eV, dipole +1.00 eV and work of separation 1.00 J/m², with a bare ionisation energy of 5.27 eV for CuBSe₂ and Cu–O nearest across (its joined cell's furthest atom, of Cu, moved 0.78 Å)"], "bonding": "shortest distance across 1.37 Å (B–O, the film's atom first); contacts within 1.17 times their covalent radii and 0.7 Å of both atoms' shortest: B–O 1.7 per nm² at 1.37 Å, Se–Ca 8.4 per nm² at 2.82–3.41 Å", "structure": {"cell_A": [[5.237, 0.0, 0.0], [0.0, 11.354, 0.0], [0.0, 0.0, 51.2]], "symbols": "Ca O O Ca Ca Ge Ge O O O O O O Ca Ca O O Ca Ca Ge Ge O O O O O O Ca Ca O O Ca Ca Ge Ge O O O O O O Ca Ca O O Ca Ca Ge Ge O O O O O O Ca Ca O O Ca Ca Ge Ge O O O O O O Ca Ca O O Ca Ca Ge Ge O O O O O O Ca Cu Se Cu Se B Se B Se Cu Se Cu Se B Se B Se Cu Se Cu Se B Se B Se Cu Se Cu Se B Se B Se Cu Se Cu Se B Se B Se Cu Se Cu Se B Se B Se Cu Se Cu Se B Se B Se Cu Se Cu Se B Se B Se", "substrate_atoms": 84, "positions_from_the_learned_potential_A": [[4.99, 0.56, 6.58], [4.71, 2.89, 7.0], [3.81, 9.83, 6.54], [2.7, 2.63, 8.35], [5.11, 8.16, 7.96], [5.04, 4.38, 7.95], [2.89, 10.29, 7.95], [3.56, 0.56, 8.22], [4.4, 6.03, 7.74], [1.52, 4.49, 8.12], [1.13, 10.41, 7.84], [3.62, 9.38, 9.29], [4.14, 3.94, 9.47], [2.71, 5.81, 9.44], [5.2, 11.23, 9.74], [1.4, 1.78, 10.0], [1.08, 7.64, 9.91], [2.65, 8.81, 11.38], [5.23, 3.23, 11.34], [0.38, 6.78, 11.31], [2.24, 1.06, 11.37], [1.51, 10.79, 11.38], [1.18, 5.2, 11.28], [3.87, 6.77, 11.32], [3.98, 1.03, 11.34], [1.13, 7.54, 12.74], [1.49, 1.86, 12.74], [0.0, 0.0, 13.03], [2.62, 5.68, 13.03], [4.11, 3.81, 13.32], [3.75, 9.49, 13.32], [2.58, 2.51, 14.72], [0.04, 8.18, 14.72], [4.88, 4.58, 14.72], [2.98, 10.26, 14.72], [3.73, 0.53, 14.72], [4.13, 6.2, 14.72], [1.39, 4.62, 14.72], [1.23, 10.3, 14.72], [3.75, 9.49, 16.12], [4.11, 3.81, 16.12], [2.62, 5.68, 16.41], [0.0, 0.0, 16.41], [1.49, 1.86, 16.71], [1.13, 7.54, 16.71], [2.66, 8.85, 18.11], [5.2, 3.17, 18.11], [0.36, 6.77, 18.11], [2.26, 1.09, 18.11], [1.51, 10.83, 18.11], [1.11, 5.15, 18.11], [3.85, 6.73, 18.11], [4.0, 1.05, 18.11], [1.13, 7.54, 19.51], [1.49, 1.86, 19.51], [0.0, 0.0, 19.8], [2.62, 5.68, 19.8], [4.11, 3.81, 20.09], [3.75, 9.49, 20.09], [2.57, 2.48, 21.52], [0.03, 8.18, 21.43], [4.88, 4.58, 21.47], [2.98, 10.28, 21.47], [3.74, 0.53, 21.51], [4.12, 6.19, 21.49], [1.39, 4.59, 21.49], [1.24, 10.31, 21.52], [3.8, 9.48, 22.84], [4.12, 3.81, 22.88], [2.64, 5.59, 23.21], [5.19, 0.0, 23.32], [1.42, 1.91, 23.57], [1.15, 7.41, 23.29], [2.58, 8.86, 24.6], [5.17, 3.15, 24.83], [0.4, 6.75, 24.76], [2.25, 1.06, 24.89], [1.61, 10.81, 24.83], [1.13, 5.14, 24.96], [3.89, 6.77, 24.88], [3.95, 1.23, 24.83], [1.26, 7.67, 25.96], [1.43, 1.9, 26.34], [2.61, 6.13, 26.69], [1.95, 7.17, 44.4], [3.82, 8.32, 44.66], [2.15, 9.63, 43.61], [0.5, 6.09, 43.1], [4.45, 7.78, 42.78], [0.33, 9.5, 42.15], [1.89, 5.57, 41.6], [3.17, 7.18, 41.22], [1.91, 9.05, 40.45], [3.42, 10.78, 39.88], [4.54, 6.85, 39.29], [0.57, 8.71, 38.53], [4.5, 10.33, 38.16], [2.95, 6.4, 37.58], [1.89, 8.14, 37.01], [3.19, 9.76, 36.63], [4.53, 5.94, 35.87], [0.8, 7.7, 35.28], [4.54, 9.46, 34.69], [3.19, 5.65, 33.93], [1.89, 7.27, 33.56], [2.95, 9.01, 32.98], [1.88, 10.77, 32.43], [0.54, 6.68, 32.04], [4.51, 8.5, 31.08], [0.76, 10.4, 30.76], [1.85, 6.21, 30.12], [2.89, 8.19, 29.35], [1.78, 10.08, 29.0], [0.18, 5.98, 28.38], [4.74, 7.94, 28.78], [0.28, 9.46, 27.8], [4.57, 1.49, 44.4], [1.2, 2.64, 44.66], [4.77, 3.95, 43.61], [3.12, 0.42, 43.1], [1.83, 2.11, 42.78], [2.95, 3.82, 42.15], [4.51, 11.24, 41.6], [0.55, 1.51, 41.22], [4.53, 3.37, 40.45], [0.8, 5.11, 39.88], [1.92, 1.17, 39.29], [3.19, 3.03, 38.53], [1.89, 4.65, 38.16], [0.33, 0.72, 37.58], [4.5, 2.46, 37.01], [0.57, 4.08, 36.63], [1.91, 0.27, 35.87], [3.42, 2.03, 35.28], [1.92, 3.78, 34.69], [0.57, 11.32, 33.93], [4.5, 1.59, 33.56], [0.33, 3.33, 32.98], [4.49, 5.06, 32.41], [3.2, 1.0, 32.03], [1.89, 2.8, 31.27], [3.41, 4.55, 30.71], [4.46, 0.75, 29.98], [0.65, 2.54, 29.29], [4.54, 4.12, 29.03], [2.95, 0.2, 28.23], [1.92, 1.97, 27.63], [3.4, 3.53, 27.44]], "relaxed_positions_A": [[4.99, 0.56, 6.58], [4.71, 2.89, 7.0], [3.81, 9.83, 6.54], [2.7, 2.63, 8.35], [5.11, 8.16, 7.96], [5.04, 4.38, 7.95], [2.89, 10.29, 7.95], [3.56, 0.56, 8.22], [4.4, 6.03, 7.74], [1.52, 4.49, 8.12], [1.13, 10.41, 7.84], [3.62, 9.38, 9.29], [4.14, 3.94, 9.47], [2.71, 5.81, 9.44], [5.2, 11.23, 9.74], [1.4, 1.78, 10.0], [1.08, 7.64, 9.91], [2.65, 8.81, 11.38], [5.23, 3.23, 11.34], [0.38, 6.78, 11.31], [2.24, 1.06, 11.37], [1.51, 10.79, 11.38], [1.18, 5.2, 11.28], [3.87, 6.77, 11.32], [3.98, 1.03, 11.34], [1.13, 7.54, 12.74], [1.49, 1.86, 12.74], [0.0, 0.0, 13.03], [2.62, 5.68, 13.03], [4.11, 3.81, 13.32], [3.75, 9.49, 13.32], [2.58, 2.51, 14.72], [0.04, 8.18, 14.72], [4.88, 4.58, 14.72], [2.98, 10.26, 14.72], [3.73, 0.53, 14.72], [4.13, 6.2, 14.72], [1.39, 4.62, 14.72], [1.23, 10.3, 14.72], [3.75, 9.49, 16.12], [4.11, 3.81, 16.12], [2.62, 5.68, 16.41], [0.0, 0.0, 16.41], [1.49, 1.86, 16.71], [1.13, 7.54, 16.71], [2.66, 8.85, 18.11], [5.2, 3.17, 18.11], [0.36, 6.77, 18.11], [2.26, 1.09, 18.11], [1.51, 10.83, 18.11], [1.11, 5.15, 18.11], [3.85, 6.73, 18.11], [4.0, 1.05, 18.11], [1.13, 7.54, 19.51], [1.49, 1.86, 19.51], [0.0, 0.0, 19.8], [2.62, 5.68, 19.8], [4.11, 3.81, 20.09], [3.75, 9.49, 20.09], [2.56, 2.48, 21.52], [0.03, 8.18, 21.43], [4.88, 4.58, 21.47], [2.98, 10.28, 21.47], [3.74, 0.54, 21.5], [4.11, 6.19, 21.49], [1.39, 4.59, 21.49], [1.24, 10.32, 21.52], [3.8, 9.48, 22.83], [4.12, 3.81, 22.88], [2.64, 5.58, 23.21], [5.18, -0.0, 23.32], [1.41, 1.9, 23.58], [1.15, 7.4, 23.28], [2.59, 8.84, 24.58], [5.17, 3.15, 24.82], [0.4, 6.74, 24.75], [2.24, 1.05, 24.89], [1.61, 10.8, 24.81], [1.14, 5.12, 24.96], [3.89, 6.76, 24.87], [3.94, 1.23, 24.82], [1.28, 7.65, 25.94], [1.41, 1.89, 26.34], [2.61, 6.12, 26.69], [1.96, 7.19, 44.41], [3.83, 8.33, 44.68], [2.16, 9.64, 43.62], [0.51, 6.11, 43.11], [4.46, 7.8, 42.79], [0.34, 9.51, 42.16], [1.9, 5.58, 41.61], [3.18, 7.2, 41.23], [1.92, 9.06, 40.47], [3.43, 10.8, 39.89], [4.54, 6.86, 39.31], [0.58, 8.73, 38.54], [4.51, 10.35, 38.17], [2.96, 6.41, 37.59], [1.9, 8.16, 37.02], [3.2, 9.77, 36.65], [4.54, 5.96, 35.88], [0.81, 7.72, 35.3], [4.54, 9.48, 34.71], [3.2, 5.66, 33.94], [1.9, 7.28, 33.57], [2.96, 9.02, 32.99], [1.89, 10.79, 32.44], [0.55, 6.69, 32.06], [4.49, 8.51, 31.1], [0.76, 10.41, 30.78], [1.86, 6.24, 30.14], [2.9, 8.22, 29.37], [1.77, 10.09, 29.02], [0.19, 5.99, 28.41], [4.75, 7.96, 28.82], [0.31, 9.46, 27.81], [4.58, 1.51, 44.41], [1.21, 2.66, 44.68], [4.78, 3.96, 43.62], [3.12, 0.43, 43.11], [1.84, 2.12, 42.79], [2.96, 3.84, 42.16], [4.52, 11.26, 41.61], [0.56, 1.52, 41.23], [4.54, 3.39, 40.47], [0.81, 5.12, 39.89], [1.93, 1.18, 39.31], [3.2, 3.05, 38.54], [1.9, 4.67, 38.17], [0.34, 0.73, 37.59], [4.51, 2.48, 37.02], [0.58, 4.1, 36.65], [1.92, 0.28, 35.88], [3.43, 2.04, 35.3], [1.93, 3.8, 34.71], [0.58, 11.34, 33.94], [4.51, 1.61, 33.57], [0.34, 3.35, 32.99], [4.49, 5.07, 32.42], [3.21, 1.02, 32.04], [1.9, 2.83, 31.27], [3.42, 4.57, 30.72], [4.45, 0.77, 30.01], [0.65, 2.55, 29.3], [4.55, 4.12, 29.03], [2.95, 0.21, 28.25], [1.9, 1.96, 27.62], [3.4, 3.52, 27.45]], "largest_force_eV_per_A": 0.036}, "notes_on_the_results": {"warnings": ["Ca₂GeO₄'s bare levels, and so the dipole, are those of its partly filled plane, and may be far from a real surface's. So may the line-up, where the crystals hardly bond."]}, "run_times": ["structure search with the learned potential PET-MAD and D3 (148 atoms): 583 s on 16 vCPUs (AMD EPYC).", "r²SCAN+rVV10 potentials and edges of a bulk crystal in our DFT code, 2 runs (8 to 28 atoms): 8 to 9 s each on 16 vCPUs (AMD EPYC).", "HSE06 band edges of a bulk crystal in our DFT code (28 atoms): 22 s on 60 vCPUs (AMD EPYC).", "HSE06 band edges of a bulk crystal in our DFT code (8 atoms): 15 s on 16 vCPUs (AMD EPYC).", "r²SCAN+rVV10 relaxation of a slab in our DFT code, 5 runs (64 to 148 atoms): 79 to 461 s each on 16 vCPUs (AMD EPYC).", "r²SCAN+rVV10 single point of a slab in our DFT code, 5 runs (64 to 148 atoms): 32 to 223 s each on 16 vCPUs (AMD EPYC, Intel Xeon)."]}